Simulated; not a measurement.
{"formula": "La3Ni2Pt13", "space_group": "P6/mmm", "property": "Bader charges", "method": {"name": "r²SCAN, with Bader's analysis of the density", "program": "our DFT code", "known_error": "In our tests on over 100 crystals, our DFT code's and VASP's mean charges of an element differed by 0.01 e in the median, and by about 0.3 e at most, in perchlorates, where our DFT code's match a calculation with all the electrons."}, "notes": ["Sites are numbered by element in the order of the structure's list, and are given only where an element's atoms differ by 0.05 e or more.", "A Bader charge is not an oxidation state: in a salt it's usually smaller, and in an alloy it also counts how the atoms share the space.", "Our own script averages the atoms' charges, and gives any maximum of the density on a bond between two like atoms of a non-metal or metalloid to those atoms.", "Electrons between the atoms, as in an electride, count as an atom's unless the density has a maximum there.", "The values leave out spin–orbit coupling."], "caution": "The crystal's structure or ground state is in some doubt; see the notes after the results.", "structure": {"cell": {"a": 5.398, "c": 12.879}, "sites": [["La", "1a", 0, 0, 0], ["La", "2e", 0, 0, 0.3321], ["Ni", "2c", "1/3", "2/3", 0], ["Pt", "3g", 0.5, 0, 0.5], ["Pt", "4h", "1/3", "2/3", 0.3282], ["Pt", "6i", 0.5, 0, 0.1551]], "relaxed_in": "r²SCAN", "starting_structure": "a guess, made by putting other elements into another crystal's structure, and relaxing or resizing it with learned potentials"}, "values": {"mean_charges_e": {"La": 1.78, "Ni": 0.16, "Pt": -0.43}, "charges_of_unlike_sites_e": {"Pt1": -0.34, "Pt2": -0.41, "Pt3": -0.49}, "mean_basin_volumes_Å3": {"La": 19.9, "Ni": 11.5, "Pt": 18.6}}, "ground_state": {"method": "r²SCAN", "program": "our DFT code", "energy_above_hull_meV_per_atom": 0, "magnetic_order": "ferromagnetic", "kind_of_order_is_decided_in_this_method": false}, "notes_on_the_results": {"notes": ["The remaining notes are on the crystal's structure and ground state.", "The magnetic order is undecided, since the lowest states are too close to rank with confidence. DFT often gives a metal weak moments that the real one lacks, so this one's may not be real."]}, "run_times": {"this_property": ["Our DFT code, r²SCAN single point with Bader charges (18 atoms, 324 k-points, spin-polarised): 70 s on 16 vCPUs (Intel Xeon)."]}}